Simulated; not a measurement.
{"formula": "CuGeIrS4", "space_group": "Imma", "property": "orbital make-up of the electronic states", "method": {"name": "r²SCAN, with Löwdin's projections of the states", "program": "our DFT code", "known_error": "In our tests on 61 crystals, our DFT code and VASP agreed within 0.05 eV on a centre and 1 point on a share nine times in ten, but another choice of orbitals often changes a share by 10 to 60% of itself, and typically moves a centre by 0.1 eV, or by 0.3 for an early metal's d and 0.7 for a metal's p."}, "notes": ["Our DFT code projects the states on free atoms' orbitals, made orthogonal by Löwdin's method, and our own script averages over energy, so counts and shares are approximate.", "A shell's centre is the mean energy of the middle 80% of its filled states, over all its element's atoms, and its marks are the means around their 10% and 90% points. Its count includes its share of the bonds, so a formally empty shell has one too.", "Energies are from the valence-band top, and states are counted down to −12 eV, or −17 for Ge 4s, Ge 4p and S 3p. A shell may have gaps between its marks, so its centre is a mean and needn't be a level. Weight in a distant band can pull a mark far out, and the centre too.", "The shares of the highest filled and the lowest empty state are means over any states that are degenerate with them. Those within 0.3 eV can differ, since a flatter band nearby can outweigh that state.", "The rest of the states lies in shells that aren't named, such as most elements' outer s, or in no orbital, as between the atoms. Most metals' empty p shells aren't projected on, so their neighbours' counts and shares take in part of that weight.", "These states are calculated without spin–orbit coupling, which would split Ir 5d.", "The remaining notes are on the crystal's structure and ground state.", "r²SCAN puts Cu's and Ag's filled d levels too high, so such a compound's gap is typically 0.6 to 1.1 eV too narrow, and can close."], "values": {"filled_shells": {"Cu 3d": {"electrons_per_atom": 9.7, "centre_eV": -1.93, "lower_mark_eV": -3.7, "upper_mark_eV": -0.7}, "Ge 4s": {"electrons_per_atom": 1.4, "centre_eV": -9.15, "lower_mark_eV": -15.4, "upper_mark_eV": -2.8}, "Ge 4p": {"electrons_per_atom": 2.1, "centre_eV": null, "lower_mark_eV": null, "upper_mark_eV": -1.8}, "Ir 5d": {"electrons_per_atom": 7.6, "centre_eV": -3.04, "lower_mark_eV": -6.0, "upper_mark_eV": -0.9}, "S 3p": {"electrons_per_atom": 4.5, "centre_eV": -4.02, "lower_mark_eV": -6.9, "upper_mark_eV": -0.9}}, "shares_within_0.3_eV_of_the_valence_band_top_percent": {"S 3p": 48, "Cu 3d": 28, "Ir 5d": 19, "Ge 4p": 1, "the rest": 4}, "shares_within_0.3_eV_of_the_conduction_band_bottom_percent": {"S 3p": 43, "Ge 4s": 22, "Ir 5d": 16, "Cu 3d": 6, "Ge 4p": 1, "the rest": 13}, "shares_of_the_highest_filled_state_percent": {"S 3p": 50, "Cu 3d": 27, "Ir 5d": 18, "Ge 4p": 1, "the rest": 4}, "shares_of_the_lowest_empty_state_percent": {"S 3p": 40, "Ge 4s": 21, "Ir 5d": 20, "Cu 3d": 6, "the rest": 13}}, "structure": {"cell": {"a": 6.984, "b": 7.114, "c": 9.802}, "sites": [["Cu", "4e", 0, 0.25, 0.6214], ["Ge", "4c", 0.25, 0.25, 0.25], ["Ir", "4a", 0, 0, 0], ["S", "8h", 0, 0.0109, 0.2407], ["S", "8i", 0.2246, 0.25, 0.0076]], "relaxed_in": "r²SCAN", "starting_structure": "a guess, made by putting other elements into another crystal's structure, and relaxing or resizing it with learned potentials"}, "ground_state": {"method": "r²SCAN", "program": "our DFT code", "energy_above_hull_meV_per_atom": 0, "magnetic_order": "none"}, "notes_on_the_results": {"notes": ["Part of Ge 4p lies far down, among the s bands, which pull its lower mark down to −14.2 eV, and can pull its centre too, which comes out at −7.03 eV, so neither is given as a value."]}, "run_times": {"this_property": ["Our DFT code, r²SCAN single point with density of states (14 atoms, 5×5×5 k-mesh, 10×10×10 k-mesh for the density of states): 22 s on 16 vCPUs (AMD EPYC)."]}}